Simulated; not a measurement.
{"property": "how strain changes a point defect's energies", "host": "α-Al2O3", "formula": "Al2O3", "defect": "an interstitial H", "symbol": "H_i", "method": "Plane-wave PAW DFT, in a supercell of 190 sites with one k-point away from Γ, Gaussian smearing of 0.01 eV and no symmetry, at 0 K and without vibrations, dispersion or spin–orbit coupling. Each charge starts from its own lowest site, structure and spin, which a search of many sites, rebonded shapes and random moves had found in r²SCAN and HSE06, without strain and with an older build. HSE06 relaxed the atoms to 0.005 eV/Å without strain, and to 0.01 at each strain of the series. DD-r²SCAN and r²SCAN each moved the atoms again, without strain. Each method has its own lattice and elastic constants, and its cutoff's middle is 510 eV in HSE06, 570 eV in DD-r²SCAN and 570 eV in r²SCAN. DD-r²SCAN is a dielectric-dependent global hybrid on r²SCAN, whose 32.2% of exact exchange is the inverse of r²SCAN's optical permittivity. G₀W₀ gives only the slope of the host's gap, on r²SCAN's orbitals and lattice and among 4×4×4 k-points. Each relaxed cell was searched for lower electronic states. A strained one starts from the unstrained structure and magnetic order, so another form may come lower under strain. Dipoles come from the stress less the perfect supercell's, averaged over the defect's own symmetry. Charged formation energies have Kumagai and Oba's correction, with r²SCAN's static permittivity and its slope in the strain. Their dipoles take the band edge's own slope, in place of the program's estimated offset.", "known_error": "Against measurements, and as a share of their mean size, HSE06 missed the volumes of 12 dopants in Si, Ge, GaAs and diamond by 20% on average, the pressure shifts of 16 levels in Si, Ge, GaAs and InP by 19%, and the traceless dipoles of 6 defects in Si and diamond by 26%, with every clear sign right. Most of those levels' shifts are largely the band's own. No other host was checked, and so no oxide or nitride.", "definitions": "Strain and stress are positive in tension. The conventional cell's a lies along x and its b in the plane of x and y, and tensors are listed as xx, yy, zz, yz, xz and xy. The elastic dipole is minus the formation energy's slope in the strain, with the atoms' chemical potentials fixed. The relaxation volume is that energy's slope in the pressure, where 1 Å³ is 6.24 meV/GPa. It's the crystal's change of volume at a fixed number of sites. An atom's listed neighbours are only its nearest, and may leave out bonds that are over about a tenth longer. A charged defect's values depend on where its electrons go, and have the Fermi level tied to the valence band's top unless they name the conduction band. Where a strain splits either edge, dipoles and slopes take its mean, while the series takes the highest valence state and the lowest conduction one. Under biaxial strain the crystal is a film on the named plane with a free face, and under uniaxial stress a bar along the named direction with free sides, both by linear elasticity. Slopes are for the printed orientation under each equivalent plane or direction. The series takes at each sign the one that lowers the energy most, as if the defect could turn. Each charge is oriented and turned by itself, so the difference of two charges' printed slopes needn't be a level's. The values hold only for the printed form and its copies under the host's symmetry. Any form on an unlike site or along an unlike bond wasn't strained, though it can lie close in energy and have slopes of the other sign.", "notes": [], "host_crystal": {"space_group": "R-3c", "a_b_c_Å": {"HSE06": [4.753, 4.753, 12.98], "DD-r²SCAN": [4.719, 4.719, 12.89], "r²SCAN": [4.759, 4.759, 12.996]}, "volume_per_atom_Å3": {"HSE06": 8.46, "DD-r²SCAN": 8.29, "r²SCAN": 8.5}, "bulk_modulus_GPa": {"HSE06": 258, "DD-r²SCAN": 277, "r²SCAN": 255}, "elastic_constants_in_HSE06_GPa": {"C11": 500, "C12": 166, "C13": 121, "C14": 21, "C24": -21, "C33": 503, "C44": 150, "C56": 21, "C66": 167}, "band_gap_eV": {"HSE06": 8.17, "DD-r²SCAN": 10.51, "r²SCAN": 7.15}, "gap_under_pressure_meV_per_GPa": {"HSE06": 51.3, "DD-r²SCAN": 50.2, "r²SCAN": 49.6, "G₀W₀": 56.8}, "dipole_to_add_per_unit_charge_for_the_conduction_band_in_HSE06_eV": [17.6, 17.6, 5.3, 0.0, 0.0, 0.0]}, "states": [{"charge": 1, "net_spin_μB": 0, "structure_in_HSE06": {"point_group_within_0.1_Å": "1", "in_words": "One H lies between the sites, with 1 O at 0.99 Å.", "nearest_atoms_Å": ["H 0.00 0.00 0.00", "O -0.59 0.26 -0.76"]}, "Bader_charges_and_volumes_in_HSE06": "H +0.62 e and 1.2 Å³; the perfect host's Al +2.59 e and 3.1 Å³; the perfect host's O -1.72 e and 12.0 Å³", "elastic_dipole_eV": {"HSE06": [1.1, 2.2, 11.2, 0.3, -2.5, 2.0], "DD-r²SCAN": [1.0, 2.2, 11.6, 0.3, -2.6, 2.0], "r²SCAN": [1.1, 2.3, 11.4, 0.3, -2.5, 2.0]}, "relaxation_volume_Å3": {"HSE06": 3.1, "DD-r²SCAN": 3.0, "r²SCAN": 3.2}, "relaxation_volume_with_the_Fermi_level_at_the_conduction_band_Å3": {"HSE06": 11.3, "DD-r²SCAN": 11.0, "r²SCAN": 11.2}, "slopes_of_the_formation_energy": {"meV_per_%_of_biaxial_strain": {"(0 0 1)": {"HSE06": 21, "DD-r²SCAN": 24, "r²SCAN": 19}}, "meV_per_%_of_strain_under_uniaxial_stress": {"[1 0 0]": {"HSE06": 15, "DD-r²SCAN": 17, "r²SCAN": 15}, "[0 1 0]": {"HSE06": 30, "DD-r²SCAN": 31, "r²SCAN": 29}, "[1 1 0]": {"HSE06": -23, "DD-r²SCAN": -22, "r²SCAN": -23}}}}, {"charge": -1, "net_spin_μB": 0, "structure_in_HSE06": {"point_group_within_0.1_Å": "-3", "in_words": "One H lies between the sites, with 2 Al at 1.65 Å.", "nearest_atoms_Å": ["H 0.00 0.00 0.00", "Al 0.00 0.00 1.65", "Al 0.00 0.00 -1.65"]}, "Bader_charges_and_volumes_in_HSE06": "H -0.78 e and 5.3 Å³", "elastic_dipole_eV": {"HSE06": [16.5, 16.5, -6.3, 0.0, 0.0, 0.0], "DD-r²SCAN": [17.3, 17.3, -6.6, 0.0, 0.0, 0.0], "r²SCAN": [16.6, 16.6, -6.5, 0.0, 0.0, 0.0]}, "relaxation_volume_Å3": {"HSE06": 5.2, "DD-r²SCAN": 5.1, "r²SCAN": 5.3}, "relaxation_volume_with_the_Fermi_level_at_the_conduction_band_Å3": {"HSE06": -3.0, "DD-r²SCAN": -3.0, "r²SCAN": -2.7}, "slopes_of_the_formation_energy": {"meV_per_%_of_biaxial_strain": {"(0 0 1)": {"HSE06": -360, "DD-r²SCAN": -378, "r²SCAN": -362}}, "meV_per_%_of_strain_under_uniaxial_stress": {"[1 0 0], [0 1 0], [1 1 0]": {"HSE06": -126, "DD-r²SCAN": -133, "r²SCAN": -128}}}}], "levels": [{"transition": "(+1/-1)", "above_the_valence_band_eV": {"HSE06": 5.5, "DD-r²SCAN": 6.64, "r²SCAN": 4.64}, "growth_of_its_distance_from_the_valence_band_meV_per_GPa": {"HSE06": 6, "DD-r²SCAN": 7, "r²SCAN": 6}, "growth_of_its_distance_from_the_conduction_band_meV_per_GPa": {"HSE06": 45, "DD-r²SCAN": 44, "r²SCAN": 43}}], "agreement_of_the_methods": "Each of the defect's volumes and slopes has 3 methods. Of the 12 that aren't close to zero, they agree on every sign, and their range is a median 5% of the largest size. They agree on the order of the charges' volumes.", "series_in_HSE06": {"hydrostatic_pressure": {"volume_change_%": [-1.5, 0.0, 1.5], "pressure_GPa": [3.99, 0.0, -3.74], "band_gap_eV": [8.369, 8.17, 7.973], "charge_+1": {"change_in_formation_energy_meV": [76, 0, -75], "the_same_at_the_conduction_band_meV": [275, 0, -272], "mean_distance_from_H_to_its_1_nearest_O_Å": [0.992, 0.991, 0.99]}, "charge_-1": {"change_in_formation_energy_meV": [125, 0, -125], "mean_distance_from_H_to_its_2_nearest_Al_Å": [1.647, 1.649, 1.65]}, "(+1/-1)_above_the_valence_band_eV": [5.524, 5.5, 5.475]}, "biaxial_strain_on_(0 0 1)": {"strain_%": [-2.0, -1.0, 0.0, 1.0, 2.0], "stress_GPa": [-13.01, -6.29, 0.0, 5.88, 11.37], "volume_change_per_unit_strain": 1.52, "band_gap_eV": [8.594, 8.408, 8.17, 7.843, 7.519], "rise_of_the_valence_top_beyond_its_mean_slope_meV": [222, 88, 0, -2, -6], "charge_+1": {"change_in_formation_energy_meV": [174, 65, 0, 18, 31], "the_same_at_the_conduction_band_meV": [598, 303, 0, -308, -620], "mean_distance_from_H_to_its_1_nearest_O_Å": [0.99, 0.991, 0.991, 0.991, 0.992]}, "charge_-1": {"change_in_formation_energy_meV": [505, 274, 0, -354, -701], "mean_distance_from_H_to_its_2_nearest_Al_Å": [1.67, 1.658, 1.649, 1.641, 1.633]}, "(+1/-1)_above_the_valence_band_eV": [5.665, 5.604, 5.5, 5.313, 5.134]}, "uniaxial_stress_along_[1 0 0]_unless_another_is_named": {"strain_%": [-1.0, 0.0, 1.0], "stress_GPa": [-4.3, 0.0, 4.23], "volume_change_per_unit_strain": 0.53, "band_gap_eV": [8.242, 8.17, 8.053], "rise_of_the_valence_top_beyond_its_mean_slope_meV": [40, 0, 0], "charge_+1": {"direction": ["[0 1 0]", null, "[1 1 0]"], "change_in_formation_energy_meV": [10, 0, -25], "the_same_at_the_conduction_band_meV": [82, 0, -142], "mean_distance_from_H_to_its_1_nearest_O_Å": [0.991, 0.991, 0.991]}, "charge_-1": {"change_in_formation_energy_meV": [84, 0, -127], "mean_distance_from_H_to_its_2_nearest_Al_Å": [1.652, 1.649, 1.646]}, "(+1/-1)_above_the_valence_band_eV": [5.537, 5.5, 5.449]}}, "run_times": ["HSE06 relaxation and search for lower states of the perfect supercell, in the DFT code (190 atoms): 35 s on one H200.", "HSE06 relaxation and search for lower states, in the DFT code, 2 runs (191 atoms): 32 to 36 s each on one H100.", "HSE06 relaxations and searches for lower states under strain of the perfect supercell, in the DFT code (190 atoms): 43 s on one H100.", "HSE06 relaxations and searches for lower states under strain of the perfect supercell, in the DFT code, 4 runs (190 atoms): 38 to 74 s each on one H200.", "HSE06 relaxations and searches for lower states under strain, in the DFT code, 2 runs (191 atoms): 141 to 157 s each on one H200.", "DD-r²SCAN relaxation and search for lower states of the perfect supercell, in the DFT code (190 atoms): 36 s on one H200.", "DD-r²SCAN relaxation and search for lower states, in the DFT code (191 atoms): 46 s on one H100.", "DD-r²SCAN relaxation and search for lower states, in the DFT code (191 atoms): 36 s on one H200.", "r²SCAN relaxation and search for lower states of the perfect supercell, in the DFT code (190 atoms): 118 s on 8 vCPUs (AMD EPYC).", "r²SCAN relaxation and search for lower states, in the DFT code, 2 runs (191 atoms): 75 to 77 s each on 8 vCPUs (AMD EPYC)."]}